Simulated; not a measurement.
{"formula": "La4IrIn3", "space_group": "P4/mmm", "property": "magnetic ground state among collinear orders", "method": {"name": "r²SCAN", "program": "dft", "known_error": "On metals with no moment on V to Ni or in an f shell in our tests, it told rightly whether a magnet has a net moment or is an antiferromagnet in 4 of 7, gave moments to 7 of 18 that have no magnetic order, and made weak magnets' moments several times too large. Its competing phases and elements may have used any of our builds. Put on one zero, their energies agreed within 0.13 meV per atom in nine of ten, but about one magnetic run in fifty ended in another state."}, "notes": ["The moments are spins alone, and a site's is that within a sphere whose radius is about 0.4 of its atom's shortest bond.", "A label such as La2 counts that element's sites, in the structure's order.", "The values leave out spin–orbit coupling."], "caution": "Some of these results are doubtful; see the notes after them.", "structure": {"cell": {"a": 3.627, "c": 17.508}, "sites": [["La", "2g", 0, 0, 0.0985], ["La", "2g", 0, 0, 0.368], ["Ir", "1c", 0.5, 0.5, 0], ["In", "1d", 0.5, 0.5, 0.5], ["In", "2h", 0.5, 0.5, 0.2383]], "relaxed_in": "r²SCAN", "starting_structure": "a guess, made by putting other elements into a known structure and scaling its cell"}, "values": {"magnetic_order": "ferromagnetic", "kind_of_order_is_decided_in_this_method": false, "net_moment_μB_per_formula_unit": 0.18, "magnetisation_T": 0.009, "site_moments_μB": {"La2": 0.05}, "spin_polarisation_at_fermi_level_percent": -4}, "ground_state": {"method": "r²SCAN", "program": "dft", "energy_above_hull_meV_per_atom": 67}, "notes_on_the_results": {"notes": ["The polarisation is averaged over about 0.1 eV, and is negative since it favours the minority spin.", "The magnetic order is undecided, since the lowest states are too close to rank with confidence. The values are for one of them. DFT often gives a metal weak moments that the real one lacks, so this one's may not be real.", "This is the lowest state found from eight collinear starts. With the full k-points, and relaxed only where that promised a gain, the best other state, which has no moments, lies 0.2 meV per magnetic atom higher. The atoms that count as magnetic here are half of the La."]}}